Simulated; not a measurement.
{"formula": "LaCuZnAs2", "space_group": "P3m1", "property": "Raman spectrum", "method": {"name": "harmonic modes at Γ, from force constants, Born charges and Raman tensors by perturbation theory in r²SCAN, with Placzek's formula for a powder's areas at 532 nm and 300 K, off resonance", "program": "The DFT code, with our own scripts for the modes, their symmetries and their areas", "known_error": "In our tests on 40 insulators, half of 110 measured Raman lines were met within 1.4%, and nine in ten within 7%."}, "notes": ["Strongest means of largest area. Widths aren't calculated, and a narrow line may stand taller.", "Only a few kinds of bond are examined in naming a mode's motion, so it may also stretch others.", "Copper's filled 3d levels lie too high in r²SCAN, which often makes the gap far too narrow, so the electrons' response may be several times too large.", "Stability away from Γ wasn't calculated."], "caution": "Some of these results are doubtful; see the notes after them.", "values": {"lines_allowed_by_symmetry": 8, "strongest_line_cm-1": null, "strongest_line_percent_of_area": null, "strongest_line_efficiency_1e-9_per_cm_per_sr": null, "total_efficiency_1e-9_per_cm_per_sr": null, "lines": [{"frequency_cm-1": 57, "symmetry": "E", "area_percent_of_strongest": null, "kinetic_energy_and_motion": "As 37%, Zn 36%, Cu 26%"}, {"frequency_cm-1": 99, "symmetry": "A1", "area_percent_of_strongest": null, "kinetic_energy_and_motion": "Cu 78%; stretches Cu–As"}, {"frequency_cm-1": 103, "symmetry": "E", "area_percent_of_strongest": null, "kinetic_energy_and_motion": "La 56%, Cu 31%"}, {"frequency_cm-1": 150, "symmetry": "A1", "area_percent_of_strongest": null, "kinetic_energy_and_motion": "As 67%, La 27%"}, {"frequency_cm-1": 165, "symmetry": "A1", "area_percent_of_strongest": null, "kinetic_energy_and_motion": "Zn 40%, La 39%"}, {"frequency_cm-1": 177, "symmetry": "E", "area_percent_of_strongest": null, "kinetic_energy_and_motion": "As 63%, Cu 18%; stretches Cu–As"}, {"frequency_cm-1": 191, "symmetry": "E", "area_percent_of_strongest": null, "kinetic_energy_and_motion": "As 62%, Zn 29%; stretches Zn–As"}, {"frequency_cm-1": 213, "symmetry": "A1", "area_percent_of_strongest": null, "kinetic_energy_and_motion": "As 75%, Zn 25%; stretches Zn–As"}], "optical_modes_by_where_symmetry_allows_them": {"Raman and infrared": "4A1 + 4E"}, "mean_electronic_permittivity": 17.13}, "structure": {"cell": {"a": 4.194, "c": 6.946}, "sites": [["La", "1a", 0, 0, 0], ["Cu", "1b", "1/3", "2/3", 0.3428], ["Zn", "1c", "2/3", "1/3", 0.6093], ["As", "1b", "1/3", "2/3", 0.7192], ["As", "1c", "2/3", "1/3", 0.2527]], "relaxed_in": "r²SCAN", "starting_structure": "a guess, made by putting other elements into another crystal's structure, and relaxing or resizing it with learned potentials"}, "ground_state": {"method": "r²SCAN", "program": "dft", "energy_above_hull_meV_per_atom": 2, "magnetic_order": "none"}, "notes_on_the_results": {"notes": ["In r²SCAN the crystal has almost no gap, so any laser would be in resonance. So the lines' areas are unsettled, and nothing that rests on them counts as a value.", "By the unsettled areas, the line of largest area, at 165 cm⁻¹ and of symmetry A1, has an efficiency of 52196 × 10⁻⁹ per cm and steradian, and 58% of the area of all the transverse lines. Together, they have 90206 × 10⁻⁹ per cm and steradian.", "In the vibration at 165 cm⁻¹, with the largest move of an atom taken as 0.1 Å, the first-order changes of length include −0.04 to +0.06 Å for Zn–As (2.48 to 2.54 Å long, and changing most at 2.48), −0.08 to 0.00 Å for Cu–As (2.50 to 2.61 Å long, and changing most at 2.61) and −0.02 to +0.06 Å for La–As (2.99 to 3.11 Å long, and changing most at 2.99).", "For the three strongest lines by the unsettled areas, the sites with at least 15% of the kinetic energy are: Zn (40%) and La (39%) in the A1 line at 165 cm⁻¹; Zn (36%), Cu (26%), As1 (21%) and As2 (15%) in the E line at 57 cm⁻¹; Cu (78%) in the A1 line at 99 cm⁻¹. An element's sites are numbered in the structure's order.", "With a least direct gap of only 0.73 eV in r²SCAN, the Raman strengths are rough, and in our test a gap of 1.2 eV gave ZnO the wrong strongest line. They grow fast as a gap narrows, so any error in the gap shows in them, and a laser of 2.33 eV that is near the real gap, or above it, gives other strengths, by resonance.", "Polar modes are given at their transverse frequencies, with only the Raman area that is scattered within about 15 cm⁻¹ of those. Their longitudinal and oblique waves scatter at other frequencies, up to 227 cm⁻¹, and are left out of the lines, the total and the shares.", "The remaining notes are on the crystal's structure and ground state.", "In r²SCAN, a gap as narrow as this crystal's is often half the real one, or less."]}, "run_times": {"this_property": ["r²SCAN DFPT Γ-point phonons, permittivity and Born charges with their ground state (5 atoms, 450 k-points, 1,176-point k-mesh for the density and further k-points of its own for the field's response): 50 s on 16 vCPUs (AMD EPYC).", "r²SCAN DFPT Raman tensors and χ⁽²⁾ with their ground state (5 atoms, 144 k-points, 1,352-point k-mesh for the density and further k-points of its own for the field's response): 13 min on 16 vCPUs (AMD EPYC).", "Together these used 3.8 vCPU-hours."]}}